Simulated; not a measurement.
{"material": "I-42d CuInS₂(101) on Cmcm Gd₃NbO₇(111)", "family": "junctions of semiconductors and insulators", "design": {"substrate": "Gd3NbO7", "film": "CuInS2", "fit": 1}, "method": "One abrupt interface between two stoichiometric slabs in vacuum, at 0 K, with the film strained to the substrate. Indices are on the axes of each space group's standard setting. Each crystal was relaxed beforehand in r²SCAN+rVV10 in VASP. The learned potential PET-MAD ranked its faces and endings, and with D3 chose the arrangement, and but for magnetic metals and some other magnets set the film's thinning and inner displacements and each slab's far face, which DFT holds as they are. r²SCAN+rVV10 in our DFT code (PAW, 480 eV, dipole correction) relaxed up to 6 Å on each side of the interface, and the same atoms of each slab alone, for up to three pairs of endings. The values are those of the pair with the highest work of separation less the cost of its two cuts, which is the potential's less what the bare slabs gain in DFT. Band edges are those of the unstrained bulk crystals in HSE06, plus any spin–orbit shift from r²SCAN in VASP, lined up by the atoms' potentials in each slab's middle, and followed to the interface along any field there.", "check_against_measurements": {"summary": "The valence offsets were compared with published measurements on 103 pairs, whatever face was measured, and the conduction offsets on 40, many of them derived from measured gaps. They were 0.91 and 0.93 eV off (root mean square). Half of the valence offsets were within 0.38 eV, but 19 missed by over 1 eV, and the worst by 3.9 eV. Sorted afterwards, those with a face that is said to be made neutral by a partly filled plane, or with a warning of a field, did no better than predicting no change, and those with a gap of over 6 eV were about 1.2 eV off. The work and the dipole are unchecked. About a fifth of the library was added after this comparison: most of its magnets, ordered alloys and semimetals, every crystal of over 24 atoms, and those with Pr, Nd or a noble gas.", "properties": {"valence offset": {"bar": "missed, with a mean error in a change of 0.92 eV, against a bar of 0.35 and 1.76 for predicting no change", "least_change_taken_as_resolved": "0.95 eV"}, "conduction offset": {"bar": "missed, with a mean error in a change of 0.70 eV, against a bar of 0.35 and 1.42 for predicting no change", "least_change_taken_as_resolved": "0.95 eV"}}}, "known_limit": "Where our DFT code holds a lanthanide's 4f shell in the core, it uses pslibrary's PAW files with an added f projector. That projector was set by agreement with VASP, so a repeat in VASP isn't wholly independent. Our DFT code often warns that a k-mesh, which is shifted off Γ, lacks the crystal's symmetry. For 107 bulk crystals with that warning, the HSE06 gaps were within 0.1 eV of VASP's. Its effect on the slabs is untested.", "warnings": ["The 4f electrons of Gd are held in the core, as for a trivalent atom, by pslibrary's PAW files with an added f projector that was set by agreement with VASP.", "Nothing tests how far the two crystals would react in time, or whether this interface could be grown. Other faces, endings or oxygen contents can give very different values."], "caution": "Some of these results are doubtful; see the notes after them.", "substrate": {"formula": "Gd3NbO7", "space_group": "Cmcm", "lattice_lengths_A": [7.429, 10.543, 7.512], "face": "(111)", "cells_in_the_ending": 1, "outer_planes_before_relaxing": "O, Gd₂O at 0.6 Å, O at 0.8 Å, O at 1.1 Å (the cut goes through a plane of O₃, and leaves it partly filled, with O)", "on_the_relaxed_bare_face": "each element's outermost atom lies at a depth of 0.0 Å for O, 0.5 Å for Gd and 1.4 Å for Nb", "hse06_gap_eV": 4.26, "r2scan_rvv10_gap_without_spin_orbit_coupling_eV": 3.24, "spin_orbit_coupling_included": true, "bare_ionisation_energy_eV": 5.36, "bare_electron_affinity_eV": 1.11}, "film": {"formula": "CuInS2", "space_group": "I-42d", "lattice_lengths_A": [5.497, 5.497, 11.102], "face": "(101)", "cells_in_the_ending": 1, "outer_planes_before_relaxing": "S, In at 0.8 Å, S at 1.4 Å, In at 2.0 Å", "on_the_relaxed_bare_face": "each element's outermost atom lies at a depth of 0.0 Å for S, 1.2 Å for In and 3.3 Å for Cu", "note": "The lattice lengths are the unstrained crystal's, and the bare levels the strained film's.", "hse06_gap_eV": 1.19, "r2scan_rvv10_gap_without_spin_orbit_coupling_eV": 0.36, "spin_orbit_coupling_included": true, "bare_ionisation_energy_eV": 5.92, "bare_electron_affinity_eV": 4.73}, "fit": "2 cells of CuInS₂(101) on 1 of Gd₃NbO₇(111), with [1-1-1] along [1-10], in 62.3 Å² and 168 atoms; the film is strained by −3.8% and −4.9% in the plane and +4.8% along its normal", "values": {"valence_offset_eV": 1.47, "conduction_offset_eV": -1.6, "work_of_separation_J_per_m2": 1.45, "shortest_distance_across_A": 2.07, "interface_dipole_eV": 2.02, "alignment": "straddling (type I), with the lower conduction edge in CuInS₂ and the higher valence edge in CuInS₂"}, "standard_errors": {"work_of_separation_J_per_m2": 0.03, "valence_offset_eV": 0.45, "conduction_offset_eV": 0.45, "interface_dipole_eV": 0.61, "shortest_distance_across_A": 0.01}, "definitions": {"valence_offset_eV": "The film's valence edge less the substrate's.", "conduction_offset_eV": "The film's conduction edge less the substrate's.", "work_of_separation_J_per_m2": "The energy to part the interface into two relaxed slabs, with the film still strained.", "shortest_distance_across_A": "The shortest distance between an atom of the substrate and one of the film.", "interface_dipole_eV": "How far joining raises the film's levels against the substrate's, from where a common vacuum level puts them.", "standard_errors": "Rough allowances for tied endings, a field in a slab, charge in r²SCAN's bands or a semimetal's gap on the k-mesh. They aren't statistical, and leave out the method's own error."}, "search": ["the learned potential PET-MAD, with D3's dispersion, relaxed 64 placings of 4 pairs of endings, and has a work of separation of 1.47 J/m² for this one", "Gd₃NbO₇ ends, before relaxing and in one cell of its face, in O, Gd₂O at 0.6 Å, O at 0.8 Å, O at 1.1 Å (the cut goes through a plane of O₃, and leaves it partly filled, with O)", "CuInS₂ ends, before relaxing and in one cell of its face, in S, In at 0.8 Å, S at 1.4 Å, In at 2.0 Å", "the potential has no spin, and was given Y in place of Gd"], "other_endings": ["in the same DFT with Gd₃NbO₇ ending in O₂, GdNb at 0.6 Å, O₃ at 1.2 Å, Gd₂O at 1.9 Å (the cut goes through a plane of O₃, and leaves it partly filled, with O₂), which ranks 0.06 J/m² behind: valence offset +2.38 eV, conduction offset −0.69 eV, dipole +0.79 eV and work of separation 1.38 J/m², with a bare ionisation energy of 7.50 eV for Gd₃NbO₇ and In–O nearest across (its joined cell's furthest atom, of O, moved 2.29 Å; less sure, for a rearranged joined cell and a rearranged bare slab)", "in the same DFT with Gd₃NbO₇ ending in O₂, GdNb at 0.6 Å, O₃ at 1.2 Å, Gd₂O at 1.9 Å (the cut goes through a plane of O₃, and leaves it partly filled, with O₂) and CuInS₂ ending in Cu, S at 0.6 Å, Cu at 1.2 Å, S at 1.7 Å, which ranks 0.28 J/m² behind: valence offset +2.26 eV, conduction offset −0.81 eV, dipole +0.66 eV and work of separation 1.17 J/m², with a bare ionisation energy of 7.50 eV for Gd₃NbO₇, a bare ionisation energy of 5.91 eV for CuInS₂ and Cu–O nearest across (its joined cell's furthest atom, of O, moved 1.97 Å; less sure, for a rearranged joined cell and a rearranged bare slab)", "another pair of endings ties with the first, in this ranking or in the potential's alone, so its values could have come first"], "bonding": "shortest distance across 2.07 Å (In–O, the film's atom first); contacts within 1.17 times their covalent radii and 0.7 Å of both atoms' shortest: In–O 3.2 per nm² at 2.07–2.08 Å, S–Gd 8.0 per nm² at 2.74–3.20 Å", "structure": {"cell_A": [[6.449, 0.0, 0.0], [-2.169, 9.66, 0.0], [0.0, 0.0, 60.48]], "symbols": "O O Gd Nb O O O Gd Gd O O O O Gd Nb O O O O Gd Gd O O O Gd Nb O O O Gd Gd O O O O Gd Nb O O O O Gd Gd O O O Gd Nb O O O Gd Gd O O O O Gd Nb O O O O Gd Gd O O O Gd Nb O O O Gd Gd O O O O Gd Nb O O O O Gd Gd O Cu S Cu S In S In S Cu S Cu S In S In S Cu S Cu S In S In S Cu S Cu S In S In S Cu S Cu S In S In S Cu S Cu S In S In S Cu S Cu S In S In S Cu S Cu S In S In S Cu S Cu S In S In S Cu S Cu S In S In S", "substrate_atoms": 88, "positions_from_the_learned_potential_A": [[0.7, 6.84, 8.28], [-0.55, 3.8, 7.86], [-0.27, 8.42, 9.14], [4.37, 3.71, 8.8], [2.73, 4.23, 8.2], [0.95, 0.8, 9.44], [3.99, 7.75, 9.38], [0.96, 5.07, 9.25], [5.47, 0.26, 10.14], [4.26, 2.26, 9.98], [4.95, 4.94, 10.12], [1.2, 9.41, 10.44], [-0.46, 7.23, 11.07], [2.04, 1.69, 11.1], [4.14, 6.66, 10.92], [2.27, 6.14, 11.16], [0.99, 3.71, 11.24], [3.61, 8.35, 11.88], [6.12, 1.33, 12.03], [5.35, 3.49, 12.02], [1.24, 8.07, 12.2], [4.39, 5.53, 12.65], [3.27, 2.78, 12.79], [1.87, 0.03, 12.81], [2.23, 4.78, 13.21], [4.23, 9.53, 13.36], [2.34, 9.45, 13.81], [0.99, 6.67, 13.89], [-0.25, 3.84, 14.02], [2.96, 1.35, 14.5], [-1.03, 6.04, 14.67], [4.48, 8.14, 14.68], [0.54, 1.09, 14.81], [3.28, 5.66, 15.14], [1.88, 3.27, 15.49], [2.11, 7.64, 15.68], [-0.03, 2.81, 15.68], [4.51, 2.34, 15.88], [0.94, 9.62, 16.22], [-0.6, 4.52, 16.55], [-0.25, 7.14, 16.68], [-1.19, 9.23, 16.69], [3.43, 4.27, 16.86], [0.2, 1.77, 17.34], [3.23, 8.6, 17.48], [1.88, 5.82, 17.55], [4.28, 0.9, 18.04], [-0.03, 5.73, 18.04], [4.51, 5.63, 18.54], [3.16, 2.85, 18.61], [1.91, 0.02, 18.74], [2.96, 7.19, 19.22], [1.14, 2.22, 19.39], [0.2, 4.32, 19.41], [0.54, 6.93, 19.54], [5.45, 1.84, 19.87], [1.88, 9.11, 20.21], [4.28, 3.82, 20.41], [-0.03, 8.65, 20.41], [4.51, 8.18, 20.6], [3.11, 5.8, 20.94], [1.59, 0.72, 21.24], [1.88, 3.35, 21.43], [0.97, 5.48, 21.45], [5.6, 0.41, 21.51], [0.2, 7.66, 22.12], [-1.07, 4.79, 22.09], [4.03, 1.94, 22.2], [4.22, 6.71, 22.73], [2.15, 1.98, 22.74], [0.23, 1.74, 23.18], [3.17, 8.72, 23.29], [2.05, 6.05, 23.4], [5.12, 3.33, 23.8], [1.17, 8.1, 24.22], [2.35, 0.52, 24.27], [2.75, 3.1, 24.19], [-1.02, 7.67, 24.74], [4.08, 5.23, 24.77], [-0.01, 0.14, 24.87], [2.12, 4.94, 25.07], [0.27, 4.53, 24.73], [5.18, 1.94, 25.44], [1.49, 6.44, 25.98], [2.31, 9.12, 26.11], [3.24, 1.6, 26.04], [-0.76, 6.03, 26.03], [2.07, 3.58, 26.6], [0.53, 7.78, 51.92], [0.23, 3.73, 52.62], [2.95, 6.92, 51.26], [-1.21, 6.96, 50.99], [0.07, 4.88, 50.45], [2.26, 5.65, 49.58], [3.34, 3.52, 48.94], [-0.83, 4.05, 48.24], [2.25, 6.9, 47.68], [4.41, 7.23, 47.05], [-0.92, 5.37, 46.39], [1.2, 6.0, 45.89], [2.3, 3.95, 45.14], [4.55, 4.66, 44.46], [1.21, 7.33, 43.8], [3.47, 7.88, 43.04], [4.39, 5.88, 42.55], [0.08, 6.27, 41.88], [1.2, 4.42, 41.23], [3.31, 5.05, 40.72], [0.11, 7.83, 39.97], [0.22, 3.7, 39.3], [3.32, 6.38, 38.63], [-0.87, 6.93, 37.88], [0.06, 4.93, 37.38], [2.19, 5.32, 36.72], [3.32, 3.47, 36.07], [5.43, 4.1, 35.56], [2.23, 6.88, 34.81], [4.48, 7.58, 34.13], [-1.01, 5.43, 33.47], [1.31, 5.89, 32.74], [2.23, 3.89, 32.13], [4.4, 4.36, 31.56], [1.37, 7.24, 30.94], [1.09, 3.03, 30.34], [5.02, 6.16, 29.94], [0.74, 6.63, 28.82], [1.91, 4.45, 28.47], [4.28, 4.88, 28.05], [4.84, 2.95, 51.92], [2.37, 8.56, 52.62], [0.81, 2.09, 51.26], [3.1, 2.13, 50.99], [4.38, 0.05, 50.45], [0.12, 0.82, 49.58], [-0.96, 8.35, 48.94], [1.31, 8.88, 48.24], [0.11, 2.07, 47.68], [2.27, 2.4, 47.05], [3.39, 0.54, 46.39], [5.51, 1.17, 45.89], [4.44, 8.78, 45.14], [0.24, 9.49, 44.46], [5.51, 2.5, 43.8], [1.33, 3.05, 43.04], [2.25, 1.05, 42.55], [4.38, 1.44, 41.88], [3.34, 9.25, 41.23], [1.17, 0.22, 40.72], [4.42, 3.0, 39.97], [2.36, 8.54, 39.3], [1.18, 1.55, 38.63], [3.44, 2.1, 37.88], [4.37, 0.1, 37.38], [0.05, 0.49, 36.72], [-0.99, 8.3, 36.07], [1.12, 8.93, 35.56], [0.09, 2.05, 34.81], [2.34, 2.75, 34.13], [3.3, 0.6, 33.47], [5.56, 1.2, 32.69], [4.38, 8.9, 32.28], [0.1, 9.05, 31.59], [5.34, 2.44, 30.7], [3.47, 8.02, 30.35], [2.04, 0.87, 29.63], [4.29, 1.55, 28.87], [3.0, 9.01, 28.05], [-0.98, 9.52, 27.53]], "relaxed_positions_A": [[0.7, 6.84, 8.28], [-0.55, 3.8, 7.86], [-0.27, 8.42, 9.14], [4.37, 3.71, 8.8], [2.73, 4.23, 8.2], [0.95, 0.8, 9.44], [3.99, 7.75, 9.38], [0.96, 5.07, 9.25], [5.47, 0.26, 10.14], [4.26, 2.26, 9.98], [4.95, 4.94, 10.12], [1.2, 9.41, 10.44], [-0.46, 7.23, 11.07], [2.04, 1.69, 11.1], [4.14, 6.66, 10.92], [2.27, 6.14, 11.16], [0.99, 3.71, 11.24], [3.61, 8.35, 11.88], [6.12, 1.33, 12.03], [5.35, 3.49, 12.02], [1.24, 8.07, 12.2], [4.39, 5.53, 12.65], [3.27, 2.78, 12.79], [1.87, 0.03, 12.81], [2.23, 4.78, 13.21], [4.23, 9.53, 13.36], [2.34, 9.45, 13.81], [0.99, 6.67, 13.89], [-0.25, 3.84, 14.02], [2.96, 1.35, 14.5], [-1.03, 6.04, 14.67], [4.48, 8.14, 14.68], [0.54, 1.09, 14.81], [3.28, 5.66, 15.14], [1.88, 3.27, 15.49], [2.11, 7.64, 15.68], [-0.03, 2.81, 15.68], [4.51, 2.34, 15.88], [0.94, 9.62, 16.22], [-0.6, 4.52, 16.55], [-0.25, 7.14, 16.68], [-1.19, 9.23, 16.69], [3.43, 4.27, 16.86], [0.2, 1.77, 17.34], [3.23, 8.6, 17.48], [1.88, 5.82, 17.55], [4.28, 0.9, 18.04], [-0.03, 5.73, 18.04], [4.51, 5.63, 18.54], [3.16, 2.85, 18.61], [1.91, 0.02, 18.74], [2.96, 7.19, 19.22], [1.14, 2.22, 19.39], [0.2, 4.32, 19.41], [0.54, 6.93, 19.54], [5.45, 1.84, 19.87], [1.88, 9.11, 20.21], [4.28, 3.82, 20.41], [-0.03, 8.65, 20.41], [4.51, 8.18, 20.6], [3.11, 5.8, 20.94], [1.59, 0.71, 21.27], [1.88, 3.34, 21.47], [0.97, 5.48, 21.47], [5.61, 0.42, 21.55], [0.19, 7.67, 22.12], [-1.07, 4.8, 22.13], [4.02, 1.94, 22.23], [4.24, 6.72, 22.78], [2.15, 1.95, 22.79], [0.22, 1.74, 23.24], [3.17, 8.73, 23.35], [2.06, 6.03, 23.44], [5.1, 3.34, 23.86], [1.18, 8.09, 24.28], [2.35, 0.53, 24.3], [2.73, 3.11, 24.24], [-1.04, 7.67, 24.78], [4.08, 5.24, 24.84], [-0.01, 0.14, 24.96], [2.13, 4.93, 25.12], [0.27, 4.55, 24.8], [5.19, 1.97, 25.55], [1.53, 6.46, 26.02], [2.27, 9.13, 26.16], [3.23, 1.6, 26.14], [-0.75, 6.05, 26.14], [2.11, 3.64, 26.69], [0.46, 7.74, 52.01], [0.16, 3.69, 52.71], [2.88, 6.88, 51.35], [-1.27, 6.92, 51.08], [0.0, 4.84, 50.55], [2.2, 5.61, 49.67], [3.28, 3.49, 49.04], [-0.89, 4.01, 48.34], [2.18, 6.86, 47.77], [4.34, 7.19, 47.14], [-0.98, 5.33, 46.49], [1.13, 5.96, 45.98], [2.24, 3.91, 45.23], [4.48, 4.62, 44.56], [1.14, 7.29, 43.89], [3.4, 7.84, 43.13], [4.33, 5.84, 42.64], [0.01, 6.24, 41.97], [1.13, 4.38, 41.32], [3.25, 5.01, 40.81], [0.04, 7.79, 40.07], [0.15, 3.67, 39.39], [3.26, 6.34, 38.72], [-0.93, 6.89, 37.97], [-0.0, 4.89, 37.47], [2.13, 5.29, 36.81], [3.25, 3.43, 36.16], [5.37, 4.06, 35.65], [2.16, 6.84, 34.9], [4.41, 7.55, 34.23], [-1.07, 5.39, 33.56], [1.23, 5.85, 32.81], [2.18, 3.85, 32.22], [4.34, 4.32, 31.65], [1.16, 7.13, 30.95], [1.05, 3.05, 30.4], [5.07, 6.2, 30.12], [0.8, 6.68, 28.76], [1.97, 4.48, 28.57], [4.36, 4.88, 28.22], [4.77, 2.91, 52.01], [2.3, 8.52, 52.71], [0.74, 2.05, 51.35], [3.04, 2.09, 51.08], [4.31, 0.01, 50.55], [0.06, 0.78, 49.67], [-1.03, 8.32, 49.04], [1.25, 8.85, 48.34], [0.04, 2.03, 47.77], [2.2, 2.36, 47.14], [3.32, 0.5, 46.49], [5.44, 1.13, 45.98], [4.38, 8.74, 45.23], [0.18, 9.45, 44.56], [5.45, 2.46, 43.89], [1.26, 3.01, 43.13], [2.19, 1.01, 42.64], [4.32, 1.41, 41.97], [3.27, 9.21, 41.32], [1.11, 0.18, 40.81], [4.35, 2.96, 40.07], [2.29, 8.5, 39.39], [1.12, 1.51, 38.72], [3.38, 2.06, 37.97], [4.31, 0.06, 37.47], [-0.01, 0.46, 36.81], [-1.06, 8.26, 36.16], [1.06, 8.89, 35.65], [0.02, 2.01, 34.9], [2.27, 2.72, 34.23], [3.24, 0.56, 33.56], [5.5, 1.17, 32.77], [4.28, 8.84, 32.34], [0.02, 9.04, 31.67], [5.29, 2.4, 30.79], [3.33, 7.92, 30.49], [1.98, 0.86, 29.7], [4.25, 1.47, 28.96], [2.86, 8.86, 28.14], [-1.08, 9.42, 27.66]], "largest_force_eV_per_A": 0.054}, "notes_on_the_results": {"warnings": ["Gd₃NbO₇'s bare levels, and so the dipole, are those of its partly filled plane, and may be far from a real surface's. So may the line-up, where the crystals hardly bond.", "The joined cell has rearranged, moving an atom of S in CuInS₂ by 1.2 Å, and another search could end elsewhere."]}, "run_times": ["structure search with the learned potential PET-MAD and D3 (168 atoms): 1,021 s on 16 vCPUs (AMD EPYC).", "r²SCAN+rVV10 potentials and edges of a bulk crystal in our DFT code (22 atoms): 8 s on 16 vCPUs (AMD EPYC).", "HSE06 band edges of a bulk crystal in our DFT code (22 atoms): 48 s on 60 vCPUs (AMD EPYC).", "r²SCAN+rVV10 potentials and edges of a bulk crystal in our DFT code (8 atoms): 5 s on 16 vCPUs (AMD EPYC).", "HSE06 band edges of a bulk crystal in our DFT code (8 atoms): 9 s on 16 vCPUs (AMD EPYC).", "r²SCAN+rVV10 relaxation of a slab in our DFT code, 9 runs (88 to 168 atoms): 485 to 14,600 s each on 16 vCPUs (AMD EPYC, Intel Xeon).", "r²SCAN+rVV10 single point of a slab in our DFT code, 5 runs (88 to 168 atoms): 85 to 2,696 s each on 16 vCPUs (AMD EPYC, Intel Xeon).", "r²SCAN+rVV10 relaxation of a slab in our DFT code, 2 runs (80 atoms): 125 to 239 s each on 16 vCPUs (AMD EPYC, Intel Xeon).", "r²SCAN+rVV10 single point of a slab in our DFT code, 2 runs (80 atoms): 69 to 100 s each on 16 vCPUs (Intel Xeon)."]}